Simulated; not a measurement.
{"property": "cleavage", "host": "InAs", "host_structure": "zinc-blende", "plane": "(1 1 1)", "series": ["The cleavage of zinc-blende InAs", "The cleavage of zinc-blende crystals on (1 1 1)"], "definition": "The work of separation is the energy to part the crystal at a cut, per unit area, and so is the sum of the two new faces' energies. The rigid one moves the two sides apart with no atom relaxed, and the traction is its slope with the opening. The cut is the one with the lowest relaxed work that was found in the plane's own cell, and the lowest work also counts any wider cell that was searched. Griffith's toughness is the stress intensity at which a sharp mode-I crack on this plane releases the lowest work, by anisotropic elasticity in plane strain. It is given as a range over the directions of the crack's front. It leaves out lattice trapping and plastic flow, so a ductile metal's real toughness is far higher. The z axis is the plane's normal, so a slab's upper face is (1 1 1).", "method": "r²SCAN in VASP 6.6.1 (a patched build), on 12 atoms that are 21.2 Å thick, in a cell of 4.32 × 4.32 Å at 60°, with about 12.5 Å of vacuum once they're apart. The learned potential PET-MAD ranked 3 cuts of the plane's own cell, and searched the lowest for other forms, in 62 relaxations from shakes and bursts of heat. It searched 1 doubled cell and the 2×2 one likewise, for reconstructions and stepped cuts, in 3538 more. r²SCAN then relaxed the starts that are listed, and every value and structure here is DFT's. No atom was added or removed, and a reconstruction of a longer period would be missed. Proposed forms in which a layer peels off were left out, since in a metastable crystal they begin another phase. So were clean faces on which the search's heat or hard shakes had put an atom on another element's site, or sunk one metal below another, which takes diffusion. The slab's middle, with 4 of its atoms, was held as in the crystal. The rest was relaxed on 27 k-points, and the energy is on 75 k-points, with Gaussian smearing of 0.1 eV and, where its faces differ, a dipole correction. A relaxation had that only if the slab has a gap and its two vacuum levels differ by over 1 eV. The closed cell has the same points in the plane, and its cut was opened by lengthening its third vector, with fewer points along that as it opens. All values are from plane waves to 600 eV and the PAW datasets In_d_GW and As_d. Stresses were corrected for the basis's Pulay stress. Moments, parallel on each face, were tried on the atoms that lose bonds, in the rigid cut and in any low slab with a gap under 0.6 eV. A magnetic state is given if it's over 4 meV lower, so where moments are just setting in, a traction can be too high by a few per cent of the peak. PBEsol and r²SCAN+rVV10 repeated the key energies, and the traction at r²SCAN's peak, as single points on its structures, strained to their own lattices, but for r²SCAN+rVV10, which is on r²SCAN's. HSE06 repeated the relaxed work on the unstrained structures and 12 k-points, with r²SCAN's change to the finer mesh added. The other functionals had the starting moments of r²SCAN's magnetic states, and tried no others. Bader's charges are from critic2. Neighbours are listed out to 3.23 Å, or to 1.22 times the nearest one's distance if that is more, and gaps are those on the k-mesh. There is no spin–orbit coupling, zero-point motion or temperature.", "known_errors": "On the cases calculated so far, the main method missed its check against published measurements, most of them taken from abstracts or at second hand: Griffith's toughness was off by 31% (0.18 MPa√m) at the median of 37 measured planes of brittle crystals, and too low in 25, and the order was right in 92% of the pairs whose measurements differ by over 30%. The plane of lowest toughness was one that is seen to cleave most readily in 36 of 47 crystals. In a sample of planes, a finer k-mesh or a thicker slab moved the work by under 1%, but by 3% where a face reconstructs deeply. Single points in a second code, our DFT code, on the same structures gave most works within 2%, and all within about 4%. With dispersion a slab still attracts its images: twice the vacuum raised such functionals' works by up to 0.013 J/m², which is 3% of a layered crystal's. A harder search of the wider cells was then added wherever a wider form competes, except in metallic elements, but such a plane may have a still lower one. The traction is that of the cut of the lowest rigid work, and on the learned potential another cut's peak is over 10% lower in 4% of planes.", "doubts": ["Some of these results are doubtful; see the notes after them."], "rigid_work_of_separation_J_per_m2": {"r2SCAN": 2.18, "PBEsol": 2.13, "r2SCAN+rVV10": 2.41}, "relaxed_work_of_separation_in_a_wider_cell_J_per_m2": {"r2SCAN": 1.399, "PBEsol": 1.286, "r2SCAN+rVV10": 1.615, "HSE06": null}, "agreement_on_the_lowest_work": "The methods span 0.329 J/m², or 23% of their mean size.", "peak_traction_GPa": {"r2SCAN": 13.0, "PBEsol": 12.6, "r2SCAN+rVV10": 13.7}, "agreement_on_the_traction": "The methods span 1.1 GPa, or 8% of their mean size.", "opening_at_the_peak_r2SCAN_ang": 0.6, "Griffith_toughness_r2SCAN_MPa_sqrt_m": [0.34, 0.344], "stiffness_along_the_normal_r2SCAN_GPa": 109, "cut": {"bonds_broken_in_the_cell": "1 In–As of 2.65 Å", "outermost_atoms": "1 In on the upper face and 1 As on the lower", "gap_between_its_atomic_planes_ang": 2.65, "bonds_broken_per_nm2": 6.2, "rigid_work_per_broken_bond_r2SCAN_eV": 2.2}, "perfect_crystal_r2SCAN": {"space_group": "F-43m (216)", "conventional_cell_to_which_the_indices_refer": {"a_ang": 6.11}, "gap_eV": 0.0, "atoms": [{"element": "As", "neighbours_ang": "4 In at 2.646", "bader_charge_e": -0.83}, {"element": "In", "neighbours_ang": "4 As at 2.646", "bader_charge_e": 0.83}]}, "rigid_opening_r2SCAN": {"columns": ["opening_ang", "energy_J_per_m2", "traction_GPa", "gap_eV", "largest_moment_muB"], "rows": ["0 | 0.0 | 0.01 | 0.0 | –", "0.15 | 0.058 | 7.01 | 0.0 | –", "0.3 | 0.195 | 10.8 | 0.0 | –", "0.45 | 0.371 | 12.5 | 0.0 | –", "0.6 | 0.564 | 13.0 | 0.0 | –", "0.8 | 0.823 | 12.7 | 0.0 | –", "1.05 | 1.127 | 11.4 | 0.0 | –", "1.4 | 1.486 | 8.98 | 0.0 | –", "1.9 | 1.837 | 4.85 | 0.0 | 0.2", "2.6 | 2.056 | 1.74 | 0.0 | 0.26", "3.6 | 2.148 | 0.33 | 0.0 | 0.28", "apart | 2.183 | – | 0.0 | 0.32"]}, "starts_on_the_coarser_mesh_r2SCAN": [{"start": "the rigid cut", "work_J_per_m2": 2.3}, {"start": "a trial of moments", "work_J_per_m2": 2.17, "ended": "as the one given"}, {"start": "a shake of the best", "work_J_per_m2": 2.17}, {"start": "the potential's lowest", "cells": 4, "cut": "another, which is stepped", "work_J_per_m2": 1.4, "ended": "as the one given"}, {"start": "the potential's lowest", "cells": 2, "cut": "another, which is stepped", "work_J_per_m2": 1.75}, {"start": "the potential's lowest", "cells": 4, "work_J_per_m2": 1.82}, {"start": "a shake of the best", "cells": 4, "cut": "another, which is stepped", "work_J_per_m2": 1.4}], "relaxed_slab_r2SCAN": {"slab_gap_eV": 0.0, "work_function_eV": {"upper_face": 3.95, "lower_face": 5.3}, "moment_muB_per_cell": 1.36, "outermost_atoms_of_the_upper_face": [{"element": "In", "depth_ang": 0.0, "moved_outwards_ang": 0.01, "moved_sideways_ang": 0.0, "neighbours_ang": "3 As at 2.635", "bader_charge_e": 0.6, "moment_muB": 0.19}, {"element": "As", "depth_ang": 0.85, "moved_outwards_ang": 0.05, "moved_sideways_ang": 0.0, "neighbours_ang": "3 In at 2.635, 1 In at 2.686", "bader_charge_e": -0.8, "moment_muB": 0.08}], "outermost_atoms_of_the_lower_face": [{"element": "As", "depth_ang": 0.0, "moved_outwards_ang": 0.0, "moved_sideways_ang": 0.0, "neighbours_ang": "3 In at 2.628", "bader_charge_e": -0.62, "moment_muB": 0.31}, {"element": "In", "depth_ang": 0.83, "moved_outwards_ang": 0.05, "moved_sideways_ang": 0.0, "neighbours_ang": "3 As at 2.628, 1 As at 2.695", "bader_charge_e": 0.79, "moment_muB": 0.0}], "structure": {"cell_ang": [[4.32, 0.0, 0.0], [2.16, 3.742, 0.0], [0.0, 0.0, 31.0]], "atoms_ang": ["As 0.000 0.000 6.250", "In 2.160 1.247 7.077", "As 2.160 1.247 9.773", "In 4.320 2.494 10.638", "As 4.320 2.494 13.305", "In 6.481 3.742 14.187", "As 6.481 3.742 16.833", "In 8.641 4.989 17.715", "As 8.641 4.989 20.385", "In 10.801 6.236 21.249", "As 10.801 6.236 23.935", "In 12.961 7.483 24.784"]}}, "slab_in_the_wider_cell_r2SCAN": {"cell": "8.64 × 8.64 Å at 60°", "sort": "a stepped cut, which shares the atoms otherwise between the sides", "slab_gap_eV": 0.0, "work_function_eV": {"upper_face": 4.41, "lower_face": 4.72}, "outermost_atoms_of_the_upper_face": [{"element": "In", "depth_ang": 0.0, "neighbours_ang": "2 As at 2.598, 1 As at 2.693", "bader_charge_e": 0.69}, {"element": "As", "depth_ang": 0.07, "neighbours_ang": "2 In at 2.598, 1 In at 2.695", "bader_charge_e": -0.61}, {"element": "As", "depth_ang": 0.14, "neighbours_ang": "4 In at 2.693", "bader_charge_e": -0.86}], "outermost_atoms_of_the_lower_face": [{"element": "In", "depth_ang": 0.0, "neighbours_ang": "3 As at 2.709", "bader_charge_e": 0.7}, {"element": "As", "depth_ang": 1.06, "neighbours_ang": "3 In at 2.625", "bader_charge_e": -0.67}, {"element": "As", "depth_ang": 1.35, "neighbours_ang": "1 In at 2.682, 3 In at 2.705", "bader_charge_e": -0.81}, {"element": "As", "depth_ang": 1.36, "neighbours_ang": "1 In at 2.683, 3 In at 2.705", "bader_charge_e": -0.81}, {"element": "In", "depth_ang": 1.81, "neighbours_ang": "3 As at 2.682, 1 As at 2.812", "bader_charge_e": 0.85}], "structure": {"cell_ang": [[8.641, 0.0, 0.0], [4.32, 7.483, 0.0], [0.0, 0.0, 33.7]], "atoms_ang": ["As 2.034 1.174 8.935", "As 4.322 5.140 8.929", "As 6.613 1.172 8.929", "As 8.641 4.988 8.632", "In 0.007 0.004 7.575", "In 6.643 6.142 9.885", "In 8.641 2.681 9.885", "In 10.640 6.143 9.882", "As 4.322 2.494 12.195", "As 6.491 6.231 12.507", "As 8.642 2.505 12.507", "As 10.792 6.230 12.504", "In 4.325 2.496 9.382", "In 8.642 7.538 13.298", "In 10.850 3.714 13.298", "In 12.961 7.482 13.305", "As 6.481 3.741 15.951", "As 8.641 7.483 15.951", "As 10.801 3.741 15.951", "As 12.962 7.483 15.951", "In 6.434 3.714 13.298", "In 10.801 8.730 16.833", "In 12.962 4.988 16.833", "In 15.122 8.730 16.833", "As 8.641 4.988 19.479", "As 10.801 8.730 19.479", "As 12.962 4.988 19.479", "As 15.122 8.730 19.479", "In 8.641 4.988 16.833", "In 12.961 9.975 20.350", "In 15.119 6.236 20.350", "In 17.282 9.977 20.351", "As 10.799 6.234 23.028", "As 12.967 9.974 22.991", "As 15.122 6.242 22.991", "As 17.275 9.973 22.992", "In 10.804 6.237 20.379", "In 15.121 11.204 23.933", "In 17.264 7.492 23.933", "In 19.442 11.224 23.853", "As 13.239 7.643 26.608", "As 15.121 10.902 26.611", "As 17.002 7.643 26.611", "As 19.442 11.224 26.546", "In 12.976 7.491 23.930", "In 17.113 12.568 26.682", "In 19.441 8.535 26.682", "In 21.771 12.569 26.682"]}}, "notes_on_the_results": {"doubts": ["HSE06 ended with another total moment than r²SCAN's, so its value may be another state's.", "The narrow slab relaxed without the dipole correction, though its faces' levels differ by 1.4 eV. With it its ions would move a little, and those levels with them.", "The cut's two faces differ, and charge or a field can pass between them through so thin a slab. The work may then depend on its thickness. The rigid cut has no gap, as is usual for a polar cut, whose work may be much lower with a stepped cut in a larger cell than was searched.", "HSE06 gave no result in the wider cell. One of its runs didn't converge, or ran out of time, from either of two starts."]}, "run_times": ["r²SCAN relaxation of the crystal, in VASP (2 atoms): 173 s on 16 vCPUs (AMD EPYC).", "a search of cuts and their faces on the learned potential PET-MAD (12 atoms): 143 s on 16 vCPUs (AMD EPYC).", "r²SCAN relaxation of a slab, in VASP, 4 runs (12 to 24 atoms): 617 to 9,280 s each on 16 vCPUs (AMD EPYC).", "r²SCAN relaxation of a slab, from a shake, in VASP (12 atoms): 5,274 s on 16 vCPUs (AMD EPYC).", "r²SCAN single point of the closed cell, in VASP, 2 runs (12 atoms): 118 to 272 s each on 16 vCPUs (AMD EPYC).", "r²SCAN single point of a slab, in VASP, 3 runs (12 atoms): 1,416 to 3,563 s each on 16 vCPUs (AMD EPYC, Intel Xeon).", "r²SCAN single point of a partly opened cut, in VASP, 10 runs (12 atoms): 281 to 1,177 s each on 16 vCPUs (AMD EPYC, Intel Xeon).", "PBEsol relaxation of the crystal, in VASP (2 atoms): 38 s on 16 vCPUs (AMD EPYC).", "PBEsol single point of the closed cell, in VASP (12 atoms): 143 s on 16 vCPUs (AMD EPYC).", "PBEsol single point of a slab, in VASP, 4 runs (12 atoms): 442 to 737 s each on 16 vCPUs (AMD EPYC).", "PBEsol single point of a partly opened cut, in VASP (12 atoms): 173 s on 16 vCPUs (AMD EPYC).", "r²SCAN+rVV10 single point of the closed cell, in VASP (12 atoms): 459 s on 16 vCPUs (AMD EPYC).", "r²SCAN+rVV10 single point of a slab, in VASP, 3 runs (12 atoms): 1,042 to 3,566 s each on 16 vCPUs (AMD EPYC).", "r²SCAN+rVV10 single point of a partly opened cut, in VASP (12 atoms): 569 s on 16 vCPUs (AMD EPYC).", "HSE06 single point of the closed cell, in VASP (12 atoms): 2,399 s on 32 vCPUs (AMD EPYC).", "HSE06 single point of a slab, in VASP, 2 runs (12 to 48 atoms): 5,373 to 16,226 s each on 32 vCPUs (AMD EPYC, Intel Xeon).", "a search of faces in a wider cell on the learned potential PET-MAD, 7 runs (24 to 48 atoms): 785 to 6,755 s each on 16 vCPUs (AMD EPYC, Intel Xeon).", "r²SCAN relaxation of a slab, in VASP, 3 runs (48 atoms): 4,509 to 5,675 s each on 32 vCPUs (AMD EPYC).", "r²SCAN trial of moments, in VASP, 4 runs (48 atoms): 8,306 to 10,971 s each on 32 vCPUs (AMD EPYC, Intel Xeon).", "r²SCAN trial of moments, in VASP, 2 runs (24 atoms): 3,748 to 4,206 s each on 16 vCPUs (AMD EPYC).", "r²SCAN relaxation of a slab, from a shake, in VASP (48 atoms): 6,978 s on 32 vCPUs (AMD EPYC).", "r²SCAN single point of a slab, in VASP, 5 runs (48 atoms): 1,669 to 21,166 s each on 32 vCPUs (AMD EPYC, Intel Xeon).", "PBEsol single point of a slab, in VASP, 2 runs (48 atoms): 3,196 to 6,090 s each on 32 vCPUs (AMD EPYC, Intel Xeon).", "r²SCAN+rVV10 single point of a slab, in VASP, 2 runs (48 atoms): 9,480 to 14,402 s each on 32 vCPUs (AMD EPYC, Intel Xeon).", "a single point, in VASP, with no result as it passed its time limit, 2 runs: 36,004 s each on 32 vCPUs (AMD EPYC).", "r²SCAN phonons and stiffness of the unstrained crystal, in VASP (32 atoms): 4,674 s on 32 vCPUs (AMD EPYC)."]}